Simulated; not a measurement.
{"formula": "SrPd2S3", "space_group": "P4_12_12", "property": "elastic stiffness", "method": {"name": "r²SCAN, from the stresses under strains of about 1% with the atoms relaxed, at 0 K", "program": "dft", "known_error": "In our tests of r²SCAN on semiconductors and insulators without moments, the bulk modulus was typically 6% from the measured one (167 crystals), and the shear modulus 4%, mostly too high (57)."}, "notes": ["The constants are the independent ones, in Voigt's notation, with x along a and y in the plane of a and b.", "The remaining notes are on the crystal's structure and ground state.", "The gap in r²SCAN is typically 20 to 30% too narrow, by our tests."], "caution": "Some of these results are doubtful; see the notes after them.", "structure": {"cell": {"a": 6.707, "c": 12.305}, "sites": [["Sr", "4a", 0.2234, 0.2234, 0], ["Pd", "8b", -0.0057, 0.2491, 0.3754], ["S", "4a", 0.7553, 0.7553, 0], ["S", "8b", 0.1853, 0.2447, 0.7552]], "relaxed_in": "r²SCAN", "starting_structure": "a guess, made by putting other elements into a known structure and scaling its cell"}, "values": {"bulk_modulus_GPa": null, "shear_modulus_GPa": null, "young_modulus_GPa": null, "poisson_ratio": null, "elastically_stable": false, "elastic_constants_GPa": {"C11": 38.4, "C12": 60.0, "C13": 51.7, "C33": 137, "C44": 7.8, "C66": 3.9}, "density_g_per_cm3": 4.76}, "ground_state": {"method": "r²SCAN", "program": "dft", "energy_above_hull_meV_per_atom": 97, "magnetic_order": "none"}, "notes_on_the_results": {"notes": ["The crystal is mechanically unstable, and has no moduli: a strain in the proportions ε₁ = 1, ε₂ = −1 lowers its energy.", "The remaining notes are on the crystal's structure and ground state.", "The crystal's relaxation moved far from the starting structure."]}, "run_times": {"this_property": ["r²SCAN relaxation in a fixed cell for the elastic constants, 5 runs (24 atoms, 36 k-points): from 14 s (3 steps) to 48 s (5 steps) on 16 vCPUs (AMD EPYC), summing to 2.8 min."]}}